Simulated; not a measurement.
{"material": "I4₁md NbP(101) on P-62m CaP(10-10)", "family": "metals on semiconductors and insulators", "design": {"substrate": "CaP", "film": "NbP", "fit": 1}, "method": "One abrupt interface between two stoichiometric slabs in vacuum, at 0 K, with the film strained to the substrate. Indices are on the axes of each space group's standard setting. Each crystal was relaxed beforehand in r²SCAN+rVV10 in VASP. The learned potential PET-MAD ranked its faces and endings, and with D3 chose the arrangement, and but for magnetic metals and some other magnets set the film's thinning and inner displacements and each slab's far face, which DFT holds as they are. r²SCAN+rVV10 in our DFT code (PAW, 480 eV, dipole correction) relaxed up to 6 Å on each side of the interface, and the same atoms of each slab alone, for up to three pairs of endings. The values are those of the pair with the highest work of separation less the cost of its two cuts, which is the potential's less what the bare slabs gain in DFT. Band edges are those of the unstrained bulk crystals in HSE06, plus any spin–orbit shift from r²SCAN in VASP, lined up by the atoms' potentials in each slab's middle, and followed to the interface along any field there.", "check_against_measurements": {"summary": "The barriers were compared with published measurements on 249 pairs, whatever face was measured and with a pair's two barriers related by its measured gap, and were 0.45 eV off for electrons and 0.53 for holes (root mean square), with the largest misses on wide gaps. Their differences between two substrates under one metal beat predicting none, though for electrons only narrowly without the gaps of over 5 eV, but those between two metals on one substrate didn't: they were 0.44 eV off against 0.38, though 70% of those measured at 0.2 eV or more had the right sign. The works were compared with those of 62 pairs, mostly from liquid drops on ceramics or glass and then raised by 28% (the median by which the solid metals' calculated surface energies exceed their liquids' measured surface tensions), and were 0.76 J/m² too high on average, most of all on nitrides, SiC and diamond, and their differences were worse than predicting none (1.04 against 0.54 J/m²). The dipole is unchecked. Where two metals' barriers were calculated to differ by 0.65 eV or more, the measured difference was typically a third of that, so a ranking of metals is the calculation's, and may not hold in real contacts. The 25 electron barriers that were calculated at 0.6 eV or less, with 1.5 eV or more for holes, were 0.5 eV too low on average. About a fifth of the library was added after this comparison: most of its magnets, ordered alloys and semimetals, every crystal of over 24 atoms, and those with Pr, Nd or a noble gas. Eleven electron barriers with those metals, seven of them Cr's, were then 0.77 eV off, or 0.43 without Cr on BN, which was 2.2 eV too low. Three more were stopped unfinished.", "properties": {"electron barrier": {"bar": "missed, with an error in a change of substrate of 0.63 eV, against a bar of 0.40 and 1.31 for predicting no change", "least_change_taken_as_resolved": "0.65 eV"}, "hole barrier": {"bar": "missed, with an error in a change of substrate of 0.80 eV, against a bar of 0.40 and 1.71 for predicting no change", "least_change_taken_as_resolved": "0.8 eV"}}, "failed": {"a barrier's change between two metals on one substrate": "an error of 0.44 eV, against a bar of 0.40 and 0.38 for predicting no change", "work of separation": "an error in a change of 1.04 J/m², against a bar of 0.45 and 0.54 for predicting no change"}}, "known_limit": "Against measurements of liquid metals on crystals with a gap, this method's works of separation did worse than predicting no change. They are those of ideal, clean faces, and can be many times the measured ones, above all on diamond, SiC and nitrides.", "warnings": ["Nothing tests how far the two crystals would react in time, or whether this interface could be grown. Other faces, endings or oxygen contents can give very different values."], "caution": "Some of these results are doubtful; see the notes after them.", "substrate": {"formula": "CaP", "space_group": "P-62m", "lattice_lengths_A": [7.626, 7.626, 5.704], "face": "(10-10)", "cells_in_the_ending": 1, "outer_planes_before_relaxing": "CaP₂, Ca at 0.3 Å, Ca₂P₂ at 2.4 Å", "on_the_relaxed_bare_face": "each element's outermost atom lies at a depth of 0.0 Å for Ca and 0.0 Å for P", "hse06_gap_eV": 1.03, "r2scan_rvv10_gap_without_spin_orbit_coupling_eV": 0.59, "spin_orbit_coupling_included": false, "bare_ionisation_energy_eV": 3.34, "bare_electron_affinity_eV": 2.31}, "film": {"formula": "NbP", "space_group": "I4_1md", "lattice_lengths_A": [3.334, 3.334, 11.399], "face": "(101)", "cells_in_the_ending": 1, "outer_planes_before_relaxing": "P, Nb at 0.5 Å, Nb at 1.3 Å, P at 2.4 Å", "on_the_relaxed_bare_face": "each element's outermost atom lies at a depth of 0.0 Å for P and 0.6 Å for Nb", "note": "The lattice lengths are the unstrained crystal's, and the bare levels the strained film's.", "bare_work_function_eV": 4.42}, "fit": "7 cells of NbP(101) on 3 of CaP(10-10), with [1-3-1] along [1-210], in 130.5 Å² and 256 atoms; the film is strained by −1.1% and −4.8% in the plane and +2.3% along its normal", "values": {"electron_barrier_eV": 0.12, "hole_barrier_eV": 0.91, "work_of_separation_J_per_m2": 1.89, "shortest_distance_across_A": 2.17, "interface_dipole_eV": 1.99}, "standard_errors": {"electron_barrier_eV": 0.2, "hole_barrier_eV": 0.2, "interface_dipole_eV": 0.2}, "definitions": {"electron_barrier_eV": "The substrate's conduction edge less the Fermi level.", "hole_barrier_eV": "The Fermi level less the substrate's valence edge.", "work_of_separation_J_per_m2": "The energy to part the interface into two relaxed slabs, with the film still strained.", "shortest_distance_across_A": "The shortest distance between an atom of the substrate and one of the film.", "interface_dipole_eV": "How far joining raises the film's levels against the substrate's, from where a common vacuum level puts them.", "standard_errors": "Rough allowances for tied endings, a field in a slab, charge in r²SCAN's bands or a semimetal's gap on the k-mesh. They aren't statistical, and leave out the method's own error."}, "search": ["the learned potential PET-MAD, with D3's dispersion, relaxed 32 placings of 2 pairs of endings, and has a work of separation of 2.29 J/m² for this one", "CaP ends, before relaxing and in one cell of its face, in CaP₂, Ca at 0.3 Å, Ca₂P₂ at 2.4 Å", "NbP ends, before relaxing and in one cell of its face, in P, Nb at 0.5 Å, Nb at 1.3 Å, P at 2.4 Å"], "other_endings": ["in the same DFT with NbP ending in P, P at 0.8 Å, Nb at 1.3 Å, Nb at 2.1 Å, which ranks 0.18 J/m² behind: electron barrier 0.33 eV, hole barrier 0.69 eV, dipole +2.95 eV and work of separation 1.91 J/m², with a bare work function of 5.59 eV for NbP and P–P nearest across (its joined cell's furthest atom, of Ca, moved 0.47 Å; less sure, for states deep in a bare slab's gap)"], "bonding": "shortest distance across 2.17 Å (P–P, the film's atom first); contacts within 1.17 times their covalent radii and 0.7 Å of both atoms' shortest: P–P 0.8 per nm² at 2.17 Å, Nb–P 10.7 per nm² at 2.39–2.86 Å, P–Ca 6.9 per nm² at 2.64–3.23 Å, Nb–Ca 5.4 per nm² at 2.98–3.56 Å", "structure": {"cell_A": [[0.0, 7.626, 0.0], [-17.113, 0.0, 0.0], [0.0, 0.0, 51.84]], "symbols": "Ca P P Ca Ca Ca P P Ca P P Ca Ca P P Ca Ca Ca P P Ca P P Ca Ca P P Ca Ca Ca P P Ca P P Ca Ca P P Ca Ca Ca P P Ca P P Ca Ca P P Ca Ca Ca P P Ca P P Ca Ca P P Ca Ca Ca P P Ca P P Ca Ca P P Ca Ca Ca P P Ca P P Ca Ca P P Ca Ca Ca P P Ca P P Ca Ca P P Ca Ca Ca P P Ca P P Ca Ca P P Ca Ca Ca P P Ca P P Ca Ca P P Ca Ca Ca P P Ca P P Ca Ca P P Ca Ca Ca P P Ca P P Ca P Nb Nb P P Nb Nb P P Nb Nb P P Nb Nb P P Nb Nb P P Nb Nb P P Nb Nb P P Nb Nb P P Nb Nb P P Nb Nb P P Nb Nb P P Nb Nb P P Nb Nb P P Nb Nb P P Nb Nb P P Nb Nb P P Nb Nb P P Nb Nb P P Nb Nb P P Nb Nb P P Nb Nb P P Nb Nb P P Nb Nb P P Nb Nb P P Nb Nb P P Nb Nb P P Nb Nb P P Nb Nb P", "substrate_atoms": 144, "positions_from_the_learned_potential_A": [[-8.56, 5.47, 6.79], [-6.82, 7.57, 6.83], [-10.3, 7.57, 6.83], [-11.41, 2.43, 7.07], [-11.41, 6.14, 9.03], [-8.56, 1.05, 8.96], [-7.43, 3.79, 8.91], [-9.68, 3.79, 8.91], [-11.41, 2.62, 11.02], [-6.85, 0.0, 11.17], [-10.26, 0.0, 11.17], [-8.56, 5.18, 11.33], [-8.56, 1.36, 13.22], [-6.85, 3.81, 13.38], [-10.26, 3.81, 13.38], [-11.41, 6.45, 13.54], [-11.41, 2.35, 15.58], [-8.56, 4.9, 15.58], [-7.44, 7.63, 15.58], [-9.67, 7.63, 15.58], [-11.41, 6.45, 17.61], [-6.85, 3.81, 17.78], [-10.26, 3.81, 17.78], [-8.56, 1.36, 17.94], [-8.56, 5.18, 19.82], [-6.85, 7.63, 19.98], [-10.26, 7.63, 19.98], [-11.41, 2.64, 20.15], [-11.41, 6.16, 22.18], [-8.56, 1.09, 22.18], [-7.44, 3.81, 22.18], [-9.67, 3.81, 22.18], [-11.41, 2.64, 24.22], [-6.85, 0.0, 24.38], [-10.26, 0.0, 24.38], [-8.56, 5.18, 24.54], [-8.59, 1.35, 26.34], [-6.87, 3.73, 26.58], [-10.28, 3.79, 26.75], [-11.44, 6.44, 26.69], [-11.37, 2.39, 29.09], [-8.52, 4.82, 28.84], [-7.39, 7.34, 28.51], [-9.62, 0.03, 28.61], [-11.58, 6.58, 30.31], [-6.91, 3.19, 30.75], [-9.79, 6.37, 32.13], [-8.04, 0.63, 31.01], [-2.85, 5.47, 6.79], [-1.11, 7.57, 6.83], [-4.6, 7.57, 6.83], [-5.7, 2.43, 7.07], [-5.71, 6.14, 9.03], [-2.85, 1.05, 8.96], [-1.73, 3.79, 8.91], [-3.98, 3.79, 8.91], [-5.7, 2.62, 11.02], [-1.15, 0.0, 11.17], [-4.56, 0.0, 11.17], [-2.85, 5.18, 11.33], [-2.85, 1.36, 13.22], [-1.15, 3.81, 13.38], [-4.56, 3.81, 13.38], [-5.7, 6.45, 13.54], [-5.7, 2.35, 15.58], [-2.85, 4.9, 15.58], [-1.73, 7.63, 15.58], [-3.97, 7.63, 15.58], [-5.7, 6.45, 17.61], [-1.15, 3.81, 17.78], [-4.56, 3.81, 17.78], [-2.85, 1.36, 17.94], [-2.85, 5.18, 19.82], [-1.15, 7.63, 19.98], [-4.56, 7.63, 19.98], [-5.7, 2.64, 20.15], [-5.7, 6.16, 22.18], [-2.85, 1.09, 22.18], [-1.73, 3.81, 22.18], [-3.97, 3.81, 22.18], [-5.7, 2.64, 24.22], [-1.15, 0.0, 24.38], [-4.56, 0.0, 24.38], [-2.85, 5.18, 24.54], [-2.82, 1.34, 26.33], [-1.14, 3.79, 26.63], [-4.53, 3.74, 26.65], [-5.7, 6.29, 26.55], [-5.75, 2.04, 28.52], [-2.71, 4.89, 28.79], [-1.71, 7.56, 28.63], [-3.97, 7.39, 28.47], [-5.55, 5.86, 30.43], [-2.64, 5.49, 31.84], [-4.93, 3.28, 31.75], [-3.24, 1.13, 30.7], [-14.26, 5.47, 6.79], [-12.52, 7.57, 6.83], [-16.01, 7.57, 6.83], [-17.11, 2.43, 7.07], [-0.0, 6.14, 9.03], [-14.26, 1.05, 8.96], [-13.13, 3.79, 8.91], [-15.39, 3.79, 8.91], [-17.11, 2.62, 11.02], [-12.56, 0.0, 11.17], [-15.96, 0.0, 11.17], [-14.26, 5.18, 11.33], [-14.26, 1.36, 13.22], [-12.56, 3.81, 13.38], [-15.96, 3.81, 13.38], [0.0, 6.45, 13.54], [0.0, 2.35, 15.58], [-14.26, 4.9, 15.58], [-13.14, 7.63, 15.58], [-15.38, 7.63, 15.58], [0.0, 6.45, 17.61], [-12.56, 3.81, 17.78], [-15.96, 3.81, 17.78], [-14.26, 1.36, 17.94], [-14.26, 5.18, 19.82], [-12.56, 7.63, 19.98], [-15.96, 7.63, 19.98], [0.0, 2.64, 20.15], [0.0, 6.16, 22.18], [-14.26, 1.09, 22.18], [-13.14, 3.81, 22.18], [-15.38, 3.81, 22.18], [0.0, 2.64, 24.22], [-12.56, 0.0, 24.38], [-15.96, 0.0, 24.38], [-14.26, 5.18, 24.54], [-14.28, 1.42, 26.35], [-12.59, 3.81, 26.8], [-15.95, 3.8, 26.66], [-17.09, 6.41, 26.68], [-0.03, 2.24, 28.75], [-14.38, 4.93, 28.99], [-13.26, 0.13, 28.59], [-15.49, 7.59, 28.74], [-0.06, 6.5, 30.92], [-12.5, 4.16, 31.68], [-16.18, 3.58, 31.08], [-14.29, 1.41, 30.99], [-5.0, 0.45, 45.05], [-8.61, 2.1, 43.8], [-6.55, 7.33, 43.14], [-6.51, 2.15, 42.55], [-4.5, 7.45, 41.74], [-7.97, 1.35, 40.64], [-5.97, 6.64, 39.86], [-5.9, 1.44, 39.26], [-3.89, 6.74, 38.49], [-7.37, 0.66, 37.38], [-5.37, 5.94, 36.6], [-5.29, 0.76, 35.99], [-8.15, 1.74, 35.22], [-6.79, 7.6, 34.2], [-7.18, 3.11, 33.28], [-4.83, 0.05, 32.69], [-14.78, 6.99, 45.05], [-1.28, 1.01, 43.8], [-16.33, 6.24, 43.14], [-16.28, 1.07, 42.55], [-14.28, 6.36, 41.74], [-0.64, 0.26, 40.64], [-15.75, 5.55, 39.86], [-15.68, 0.35, 39.26], [-13.67, 5.66, 38.49], [-0.04, 7.19, 37.38], [-15.14, 4.84, 36.58], [-15.07, 7.28, 36.03], [-0.82, 0.63, 35.23], [-16.53, 6.54, 34.17], [-16.87, 1.94, 33.32], [-14.55, 6.64, 32.66], [-2.56, 2.63, 45.05], [-6.17, 4.28, 43.8], [-4.11, 1.88, 43.14], [-4.06, 4.33, 42.55], [-2.05, 2.0, 41.74], [-5.53, 3.53, 40.64], [-3.52, 1.19, 39.86], [-3.45, 3.62, 39.26], [-1.45, 1.3, 38.49], [-4.93, 2.84, 37.37], [-2.91, 0.51, 36.6], [-2.86, 2.93, 35.97], [-5.74, 3.87, 35.2], [-4.34, 2.14, 34.06], [-4.72, 5.26, 33.37], [-2.13, 2.21, 32.86], [-12.34, 1.54, 45.05], [-15.95, 3.19, 43.8], [-13.89, 0.79, 43.14], [-13.84, 3.24, 42.55], [-11.83, 0.91, 41.74], [-15.31, 2.44, 40.64], [-13.3, 0.11, 39.86], [-13.23, 2.53, 39.26], [-11.23, 0.21, 38.49], [-14.7, 1.75, 37.37], [-12.7, 7.0, 36.6], [-12.62, 1.82, 35.97], [-15.48, 2.78, 35.18], [-14.1, 0.99, 34.17], [-14.52, 4.13, 33.23], [-12.06, 1.04, 32.65], [-0.12, 4.81, 45.05], [-3.72, 6.46, 43.8], [-1.66, 4.06, 43.14], [-1.62, 6.51, 42.55], [-16.72, 4.18, 41.74], [-3.08, 5.71, 40.64], [-1.08, 3.37, 39.86], [-1.01, 5.8, 39.26], [-16.12, 3.48, 38.49], [-2.48, 5.01, 37.37], [-0.46, 2.68, 36.58], [-0.41, 5.11, 35.99], [-3.31, 6.06, 35.25], [-1.92, 4.35, 34.1], [-2.34, 7.42, 33.46], [-16.93, 4.42, 32.93], [-9.89, 3.72, 45.05], [-13.5, 5.37, 43.8], [-11.44, 2.97, 43.14], [-11.4, 5.42, 42.55], [-9.39, 3.09, 41.74], [-12.86, 4.62, 40.64], [-10.86, 2.28, 39.86], [-10.79, 4.71, 39.26], [-8.78, 2.39, 38.49], [-12.27, 3.9, 37.36], [-10.25, 1.54, 36.58], [-10.22, 3.95, 36.0], [-13.08, 4.92, 35.19], [-11.69, 3.18, 34.02], [-12.1, 6.24, 33.33], [-9.58, 3.17, 32.66], [-7.45, 5.9, 45.05], [-11.06, 7.55, 43.8], [-9.0, 5.15, 43.14], [-8.95, 7.6, 42.55], [-6.94, 5.27, 41.74], [-10.42, 6.8, 40.64], [-8.41, 4.46, 39.86], [-8.34, 6.89, 39.26], [-6.34, 4.57, 38.49], [-9.82, 6.07, 37.39], [-7.81, 3.76, 36.61], [-7.75, 6.19, 36.03], [-10.66, 7.03, 35.25], [-9.19, 5.3, 34.19], [-9.72, 0.84, 33.52], [-7.14, 5.62, 32.76]], "relaxed_positions_A": [[-8.56, 5.47, 6.79], [-6.82, 7.57, 6.83], [-10.3, 7.57, 6.83], [-11.41, 2.43, 7.07], [-11.41, 6.14, 9.03], [-8.56, 1.05, 8.96], [-7.43, 3.79, 8.91], [-9.68, 3.79, 8.91], [-11.41, 2.62, 11.02], [-6.85, 0.0, 11.17], [-10.26, 0.0, 11.17], [-8.56, 5.18, 11.33], [-8.56, 1.36, 13.22], [-6.85, 3.81, 13.38], [-10.26, 3.81, 13.38], [-11.41, 6.45, 13.54], [-11.41, 2.35, 15.58], [-8.56, 4.9, 15.58], [-7.44, 7.63, 15.58], [-9.67, 7.63, 15.58], [-11.41, 6.45, 17.61], [-6.85, 3.81, 17.78], [-10.26, 3.81, 17.78], [-8.56, 1.36, 17.94], [-8.56, 5.18, 19.82], [-6.85, 7.63, 19.98], [-10.26, 7.63, 19.98], [-11.41, 2.64, 20.15], [-11.41, 6.16, 22.18], [-8.56, 1.09, 22.18], [-7.44, 3.81, 22.18], [-9.67, 3.81, 22.18], [-11.41, 2.64, 24.22], [-6.85, 0.0, 24.38], [-10.26, 0.0, 24.38], [-8.56, 5.18, 24.54], [-8.59, 1.38, 26.36], [-6.86, 3.75, 26.57], [-10.3, 3.79, 26.75], [-11.44, 6.45, 26.73], [-11.33, 2.43, 29.25], [-8.57, 4.88, 28.84], [-7.41, 7.42, 28.52], [-9.63, 0.04, 28.61], [-11.58, 6.68, 30.39], [-7.04, 3.33, 30.78], [-9.71, 6.33, 32.12], [-8.11, 0.76, 30.99], [-2.85, 5.47, 6.79], [-1.11, 7.57, 6.83], [-4.6, 7.57, 6.83], [-5.7, 2.43, 7.07], [-5.71, 6.14, 9.03], [-2.85, 1.05, 8.96], [-1.73, 3.79, 8.91], [-3.98, 3.79, 8.91], [-5.7, 2.62, 11.02], [-1.15, 0.0, 11.17], [-4.56, 0.0, 11.17], [-2.85, 5.18, 11.33], [-2.85, 1.36, 13.22], [-1.15, 3.81, 13.38], [-4.56, 3.81, 13.38], [-5.7, 6.45, 13.54], [-5.7, 2.35, 15.58], [-2.85, 4.9, 15.58], [-1.73, 7.63, 15.58], [-3.97, 7.63, 15.58], [-5.7, 6.45, 17.61], [-1.15, 3.81, 17.78], [-4.56, 3.81, 17.78], [-2.85, 1.36, 17.94], [-2.85, 5.18, 19.82], [-1.15, 7.63, 19.98], [-4.56, 7.63, 19.98], [-5.7, 2.64, 20.15], [-5.7, 6.16, 22.18], [-2.85, 1.09, 22.18], [-1.73, 3.81, 22.18], [-3.97, 3.81, 22.18], [-5.7, 2.64, 24.22], [-1.15, 0.0, 24.38], [-4.56, 0.0, 24.38], [-2.85, 5.18, 24.54], [-2.84, 1.35, 26.34], [-1.15, 3.81, 26.61], [-4.55, 3.75, 26.64], [-5.71, 6.32, 26.59], [-5.75, 2.13, 28.64], [-2.72, 4.9, 28.84], [-1.73, 7.58, 28.61], [-3.97, 7.42, 28.47], [-5.59, 5.96, 30.47], [-2.61, 5.54, 31.84], [-4.97, 3.28, 31.68], [-3.21, 1.1, 30.71], [-14.26, 5.47, 6.79], [-12.52, 7.57, 6.83], [-16.01, 7.57, 6.83], [-17.11, 2.43, 7.07], [-0.0, 6.14, 9.03], [-14.26, 1.05, 8.96], [-13.13, 3.79, 8.91], [-15.39, 3.79, 8.91], [-17.11, 2.62, 11.02], [-12.56, 0.0, 11.17], [-15.96, 0.0, 11.17], [-14.26, 5.18, 11.33], [-14.26, 1.36, 13.22], [-12.56, 3.81, 13.38], [-15.96, 3.81, 13.38], [0.0, 6.45, 13.54], [0.0, 2.35, 15.58], [-14.26, 4.9, 15.58], [-13.14, 7.63, 15.58], [-15.38, 7.63, 15.58], [0.0, 6.45, 17.61], [-12.56, 3.81, 17.78], [-15.96, 3.81, 17.78], [-14.26, 1.36, 17.94], [-14.26, 5.18, 19.82], [-12.56, 7.63, 19.98], [-15.96, 7.63, 19.98], [0.0, 2.64, 20.15], [0.0, 6.16, 22.18], [-14.26, 1.09, 22.18], [-13.14, 3.81, 22.18], [-15.38, 3.81, 22.18], [0.0, 2.64, 24.22], [-12.56, 0.0, 24.38], [-15.96, 0.0, 24.38], [-14.26, 5.18, 24.54], [-14.27, 1.42, 26.38], [-12.59, 3.81, 26.78], [-15.96, 3.81, 26.63], [-17.09, 6.43, 26.71], [-0.04, 2.25, 28.74], [-14.36, 4.95, 29.04], [-13.26, 0.11, 28.6], [-15.47, 7.63, 28.73], [-0.03, 6.51, 30.94], [-12.48, 4.14, 31.7], [-16.22, 3.61, 31.03], [-14.3, 1.45, 31.0], [-4.97, 0.42, 45.08], [-8.58, 2.07, 43.84], [-6.52, 7.3, 43.17], [-6.48, 2.13, 42.59], [-4.47, 7.42, 41.78], [-7.94, 1.32, 40.67], [-5.94, 6.61, 39.89], [-5.87, 1.41, 39.29], [-3.86, 6.72, 38.52], [-7.35, 0.62, 37.4], [-5.35, 5.93, 36.63], [-5.27, 0.74, 36.01], [-8.15, 1.71, 35.23], [-6.79, 7.58, 34.2], [-7.17, 3.08, 33.34], [-4.84, 0.06, 32.68], [-14.75, 6.96, 45.08], [-1.25, 0.98, 43.84], [-16.3, 6.21, 43.17], [-16.25, 1.04, 42.59], [-14.25, 6.33, 41.78], [-0.61, 0.23, 40.67], [-15.72, 5.52, 39.89], [-15.65, 0.32, 39.29], [-13.64, 5.63, 38.52], [-0.02, 7.16, 37.41], [-15.11, 4.82, 36.62], [-15.05, 7.25, 36.06], [-0.8, 0.59, 35.25], [-16.51, 6.51, 34.2], [-16.9, 1.96, 33.42], [-14.57, 6.66, 32.64], [-2.53, 2.6, 45.08], [-6.14, 4.25, 43.84], [-4.08, 1.85, 43.17], [-4.03, 4.3, 42.59], [-2.02, 1.97, 41.78], [-5.5, 3.5, 40.67], [-3.49, 1.17, 39.89], [-3.42, 3.59, 39.29], [-1.42, 1.27, 38.52], [-4.9, 2.8, 37.4], [-2.89, 0.49, 36.63], [-2.83, 2.91, 36.0], [-5.71, 3.85, 35.22], [-4.32, 2.13, 34.1], [-4.7, 5.25, 33.36], [-2.14, 2.22, 32.86], [-12.31, 1.51, 45.08], [-15.92, 3.16, 43.84], [-13.86, 0.76, 43.17], [-13.81, 3.21, 42.59], [-11.8, 0.88, 41.78], [-15.28, 2.41, 40.67], [-13.27, 0.08, 39.89], [-13.2, 2.5, 39.29], [-11.2, 0.18, 38.52], [-14.68, 1.71, 37.4], [-12.68, 6.99, 36.63], [-12.6, 1.8, 36.0], [-15.44, 2.76, 35.22], [-14.09, 0.97, 34.19], [-14.52, 4.13, 33.27], [-12.06, 1.04, 32.63], [-0.09, 4.78, 45.08], [-3.69, 6.43, 43.84], [-1.63, 4.03, 43.17], [-1.59, 6.48, 42.59], [-16.69, 4.15, 41.78], [-3.05, 5.68, 40.67], [-1.05, 3.34, 39.89], [-0.98, 5.77, 39.29], [-16.09, 3.45, 38.52], [-2.46, 4.98, 37.4], [-0.44, 2.66, 36.61], [-0.39, 5.09, 36.01], [-3.28, 6.04, 35.27], [-1.9, 4.33, 34.12], [-2.35, 7.46, 33.5], [-16.91, 4.41, 32.93], [-9.86, 3.69, 45.08], [-13.47, 5.34, 43.84], [-11.41, 2.94, 43.17], [-11.37, 5.39, 42.59], [-9.36, 3.06, 41.78], [-12.83, 4.59, 40.67], [-10.83, 2.25, 39.89], [-10.76, 4.68, 39.29], [-8.75, 2.36, 38.52], [-12.25, 3.87, 37.4], [-10.23, 1.53, 36.62], [-10.19, 3.94, 36.02], [-13.06, 4.89, 35.21], [-11.67, 3.17, 34.04], [-12.1, 6.23, 33.35], [-9.58, 3.15, 32.6], [-7.42, 5.87, 45.08], [-11.03, 7.52, 43.84], [-8.97, 5.12, 43.17], [-8.92, 7.57, 42.59], [-6.91, 5.24, 41.78], [-10.39, 6.77, 40.67], [-8.38, 4.43, 39.89], [-8.31, 6.86, 39.29], [-6.31, 4.54, 38.52], [-9.81, 6.04, 37.41], [-7.79, 3.74, 36.64], [-7.73, 6.17, 36.05], [-10.61, 7.03, 35.26], [-9.18, 5.27, 34.2], [-9.7, 0.85, 33.51], [-7.12, 5.57, 32.81]], "largest_force_eV_per_A": 0.056}, "notes_on_the_results": {"warnings": ["Alone, the slab of CaP has states deep in its gap, as a face that isn't fully reconstructed does. Its bare levels, the dipole and the work may therefore be far from a real surface's, and so may the line-up where the crystals hardly bond.", "The Fermi level has reached r²SCAN's own conduction band, whose carriers hold it back, so the barriers are less sure. The edges are read just behind the relaxed atoms.", "The joined cell has rearranged, moving an atom of P in CaP by 2.8 Å, and another search could end elsewhere.", "The crystals have begun to react or mix, and the values include that. These atoms have lost at least half of their shortest bonds to their own crystal, and are bonded to the other: 3 P of CaP (from P to Nb) and 1 P of CaP (from P to P)."]}, "run_times": ["structure search with the learned potential PET-MAD and D3 (256 atoms): 707 s on 16 vCPUs (AMD EPYC).", "r²SCAN+rVV10 potentials and edges of a bulk crystal in our DFT code (12 atoms): 6 s on 16 vCPUs (AMD EPYC).", "HSE06 band edges of a bulk crystal in our DFT code (12 atoms): 13 s on 16 vCPUs (AMD EPYC).", "r²SCAN+rVV10 relaxation of a slab in our DFT code, 5 runs (112 to 256 atoms): 128 to 1,143 s each on 16 vCPUs (AMD EPYC, Intel Xeon).", "r²SCAN+rVV10 single point of a slab in our DFT code, 2 runs (256 atoms): 272 to 304 s each on 60 vCPUs (Intel Xeon).", "r²SCAN+rVV10 single point of a slab in our DFT code, 3 runs (112 to 144 atoms): 244 to 297 s each on 16 vCPUs (Intel Xeon)."]}